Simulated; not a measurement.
{"material": "amorphous Si₄₂La₃₅Al₂₃ oxynitride with 14% N", "family": "silicate, aluminate and oxynitride glasses", "design": {"Al": 23, "Mg": 0, "Sr": 0, "La": 35, "Y": 0, "Sc": 0, "Ta": 0, "Ti": 0, "nitrogen": 14}, "nominal_atomic_percent": {"Si": 16.16, "La": 13.47, "Al": 8.85, "O": 52.9, "N": 8.61}, "method": "One small cell of this glass, which a learned potential quenched from the melt. r²SCAN in the DFT code relaxed the atoms without spin, in a cell whose volume the potential had set, and HSE06 was run on the result. A gap lies between a cell's highest filled and lowest empty levels at Γ, so tail and defect states count. The formation energy is from the elements' crystals and O₂ and N₂ molecules, with no correction. The quench is many orders of magnitude faster than any real melt's, and the glass has no hydrogen or pores, so a deposited film may be denser or lighter. This composition may crystallise, unmix or lose nitrogen when it is really melted.", "check_against_measurements": "None of these values has been checked against measurements.", "atoms_in_the_cell": {"Al": 7, "La": 10, "N": 7, "O": 41, "Si": 13}, "shows_crystalline_order": false, "formation_energy_ev_per_atom": -2.953, "r2scan_gap_ev": 3.373, "hse06_gap_ev": 4.343, "relaxation": {"converged": true, "steps": 8, "energy_change_ev": -0.135, "largest_force_left_ev_per_angstrom": 0.049}, "structure_from_the_learned_potential": {"cubic_cell_side_angstrom": 10.308, "positions_angstrom": {"Al": [[8.747, 4.07, 0.817], [10.092, 5.258, 5.542], [1.644, 1.161, 3.235], [6.827, 7.622, 8.609], [3.175, 3.781, 4.625], [6.518, 9.43, 5.841], [3.32, 5.468, 8.608]], "La": [[5.998, 3.762, 9.336], [8.634, 0.575, 1.455], [9.428, 5.749, 8.682], [9.031, 1.767, 7.844], [3.288, 7.459, 4.276], [6.173, 5.537, 6.113], [2.279, 3.742, 1.062], [10.287, 6.675, 2.429], [10.08, 8.399, 5.721], [3.037, 0.717, 6.975]], "N": [[5.346, 0.621, 5.584], [8.055, 9.489, 4.635], [0.382, 8.497, 0.667], [3.106, 9.315, 8.726], [7.803, 6.93, 3.176], [10.176, 0.751, 3.376], [3.354, 8.185, 0.992]], "O": [[3.018, 0.642, 4.323], [5.236, 6.302, 2.158], [0.451, 8.523, 8.191], [4.326, 2.743, 0.744], [7.131, 5.856, 8.444], [4.613, 2.841, 4.473], [1.143, 1.912, 7.937], [6.493, 8.002, 6.914], [2.121, 2.976, 3.291], [5.763, 8.394, 4.356], [0.173, 4.21, 6.958], [4.684, 0.137, 0.262], [6.876, 3.007, 6.94], [5.154, 1.008, 2.7], [9.431, 0.162, 9.537], [9.341, 4.322, 4.318], [2.472, 3.249, 6.167], [10.265, 4.971, 0.788], [6.707, 1.791, 0.6], [3.883, 5.544, 10.286], [2.218, 6.684, 8.116], [7.148, 0.384, 7.228], [2.618, 5.876, 2.176], [4.702, 5.016, 7.713], [6.871, 4.423, 3.536], [5.487, 8.091, 9.605], [8.506, 8.003, 9.259], [8.586, 3.546, 9.472], [8.691, 2.989, 2.164], [2.177, 8.645, 6.301], [1.552, 8.404, 3.004], [2.017, 0.349, 1.653], [9.805, 0.518, 6.022], [9.089, 6.385, 6.446], [7.994, 1.999, 4.471], [4.868, 1.831, 7.971], [7.172, 9.334, 2.059], [0.824, 6.398, 4.705], [2.151, 4.135, 8.763], [7.359, 5.143, 1.064], [3.854, 5.409, 4.877]], "Si": [[3.826, 6.544, 1.28], [6.043, 1.576, 6.867], [9.869, 8.907, 9.562], [4.209, 9.02, 9.989], [9.03, 0.66, 4.58], [5.206, 1.396, 1.099], [1.522, 3.398, 7.447], [7.172, 8.512, 3.445], [1.824, 9.033, 1.488], [8.201, 3.411, 3.666], [4.576, 1.263, 4.195], [2.114, 8.27, 7.921], [6.793, 5.773, 2.472]]}}, "structure_relaxed_by_dft": {"cubic_cell_side_angstrom": 10.308, "positions_angstrom": {"Al": [[8.752, 4.054, 0.824], [10.071, 5.235, 5.546], [1.635, 1.131, 3.232], [6.854, 7.63, 8.652], [3.165, 3.798, 4.582], [6.516, 9.459, 5.881], [3.33, 5.511, 8.56]], "La": [[5.979, 3.779, 9.334], [8.554, 0.536, 1.471], [9.468, 5.744, 8.707], [9.03, 1.762, 7.857], [3.274, 7.481, 4.326], [6.274, 5.625, 6.122], [2.278, 3.748, 1.042], [10.257, 6.666, 2.418], [10.015, 8.377, 5.739], [3.046, 0.746, 6.946]], "N": [[5.352, 0.65, 5.58], [8.035, 9.49, 4.666], [0.408, 8.468, 0.651], [3.184, 9.279, 8.673], [7.765, 6.914, 3.264], [10.176, 0.666, 3.378], [3.365, 8.184, 0.983]], "O": [[3.016, 0.651, 4.327], [5.247, 6.276, 2.136], [0.463, 8.568, 8.175], [4.302, 2.73, 0.719], [7.164, 5.867, 8.48], [4.597, 2.859, 4.443], [1.162, 1.938, 7.961], [6.534, 8.013, 6.953], [2.099, 2.969, 3.251], [5.729, 8.371, 4.421], [0.164, 4.202, 6.972], [4.708, 0.14, 0.231], [6.906, 3.031, 6.971], [5.138, 1.006, 2.683], [9.432, 0.165, 9.565], [9.339, 4.287, 4.326], [2.454, 3.258, 6.13], [10.283, 4.935, 0.787], [6.684, 1.826, 0.591], [3.9, 5.562, 10.248], [2.182, 6.693, 8.071], [7.135, 0.416, 7.253], [2.639, 5.851, 2.157], [4.731, 5.085, 7.678], [6.872, 4.381, 3.507], [5.51, 8.072, 9.641], [8.539, 7.999, 9.274], [8.57, 3.556, 9.475], [8.72, 2.965, 2.161], [2.154, 8.68, 6.284], [1.543, 8.356, 2.99], [2.025, 0.318, 1.658], [9.783, 0.531, 6.046], [9.018, 6.321, 6.445], [7.997, 1.979, 4.457], [4.86, 1.873, 7.95], [7.136, 9.279, 2.095], [0.775, 6.404, 4.716], [2.179, 4.171, 8.72], [7.423, 5.184, 1.085], [3.815, 5.431, 4.861]], "Si": [[3.836, 6.54, 1.268], [6.048, 1.61, 6.864], [9.889, 8.92, 9.566], [4.236, 9.013, 9.989], [9.036, 0.648, 4.589], [5.193, 1.401, 1.091], [1.533, 3.409, 7.433], [7.129, 8.495, 3.499], [1.832, 9.008, 1.494], [8.203, 3.383, 3.65], [4.571, 1.276, 4.182], [2.123, 8.286, 7.892], [6.798, 5.759, 2.491]]}}, "run_times": ["a learned potential's quench at 7 K/ps in LAMMPS, 4 melts to a run, 4 runs (398 to 400 atoms): 2,531 to 5,388 s each on 4 vCPUs (AMD EPYC, Intel Xeon).", "a learned potential's quench of 6 small cells in LAMMPS (78 atoms): 360 s on 4 vCPUs (AMD EPYC).", "r²SCAN relaxation, 6 runs (78 to 83 atoms): 32 to 133 s each on 16 vCPUs (AMD EPYC, Intel Xeon).", "r²SCAN single point, 6 runs (78 to 83 atoms): 7 to 19 s each on 16 vCPUs (AMD EPYC, Intel Xeon).", "HSE06 single point, 6 runs (78 to 83 atoms): 20 to 51 s each on 16 vCPUs (AMD EPYC, Intel Xeon)."]}